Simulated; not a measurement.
{"property": "segregation of a dopant, solute or vacancy to a planar fault", "host": "RuAl", "host_structure": "B2", "fault": "antiphase boundary on (1 1 2), with a shift of 1/2[1 1 -1]", "guest": "Sc on a site of Al", "series": ["Guests on sites of Al at the antiphase boundary on (1 1 2), with a shift of 1/2[1 1 -1] in B2 RuAl"], "definition": "A segregation energy is that of the cell with the guest at a site, less that with it at the reference, 11.6 Å from the fault's middle. A negative one means that the fault binds the guest. As the clean fault relaxed, its two sides moved 0.5 Å sideways from the ideal structure's.", "method": "r²SCAN, with plane waves and PAW, in a fixed periodic cell of 160 sites, in which the faults lie 24 Å apart and the guest 8.4 Å from its images. The learned potential PET-MAD, which knows no charge, relaxed 15 starts, with the guest or its neighbours pushed off each site. r²SCAN relaxed every atom, from each ideal site, keeping each start's symmetry. The plane waves faded out smoothly about a cutoff of 450 eV, with Gaussian smearing of 0.2 eV, and energies are taken to zero width. It was relaxed on 3×3×1 k-points, and its energy is on 9×7×2. The DFT code's search for lower electronic states ran on each final structure, on the coarser mesh, and included magnetic ones. PBEsol and RPBE repeated the main sites as single points on r²SCAN's structures, at 360 and 360 eV. The structures were scaled by 0.998 for PBEsol and 1.013 for RPBE, which brings the pure host to that functional's own volume. There is no spin–orbit coupling, and no vibration or temperature. Neighbours are listed out to 3.15 Å, or to 1.22 times the nearest one's distance if that is more.", "known_errors": "These segregation energies haven't been checked against measurements. Wider or longer cells, or denser k-meshes, moved the energies of ten substitutional solutes in nonmagnetic elemental metals by 0.005 eV (5%) on average, and at most by 0.02. Larger cells weren't tried in compounds. A search with three times the starts and no symmetry changed one of 13 cases drawn at random, none of them an interstitial, by over 0.01 eV. That was Ni in TiN, by 0.06, which can leave its site in several directions. A metal's expansion is an estimate, corrected by the finer mesh's stress and a guessed stiffness, and can differ by 0.05 Å from its relaxed structure's.", "segregation_energy_on_the_site_nearest_the_fault's_middle_eV": {"r2SCAN": -0.272, "PBEsol": -0.235, "RPBE": -0.175}, "agreement": "The methods agree on the sign. They span 0.097, or 43% of their mean size.", "sites": [{"height_ang": -0.69, "segregation_energy_eV": {"r2SCAN": -0.272, "PBEsol": -0.235, "RPBE": -0.175}, "r2SCAN": {"without_the_guest": {"neighbours_ang": "1 Ru at 2.486, 2 Ru at 2.511, 1 Ru at 2.580, 1 Ru at 2.591, 2 Al at 2.611, 1 Ru at 2.814, 3 Al at 2.938, 1 Al at 2.968", "bader_charge_e": 1.97}, "neighbours_ang": "2 Ru at 2.575, 2 Ru at 2.590, 1 Ru at 2.680, 2 Al at 2.710, 1 Al at 2.930, 1 Ru at 2.932, 1 Al at 2.961, 2 Al at 2.995", "move_off_the_site_ang": 0.12, "bader_charge_e": 1.42, "segregation_on_the_coarser_mesh_eV": -0.278}}, {"height_ang": -1.89, "segregation_energy_eV": {"r2SCAN": -0.027, "PBEsol": -0.013, "RPBE": 0.021}, "r2SCAN": {"without_the_guest": {"neighbours_ang": "2 Ru at 2.516, 1 Ru at 2.557, 1 Ru at 2.589, 1 Ru at 2.594, 2 Ru at 2.650, 1 Al at 2.876, 1 Ru at 2.903, 2 Al at 2.937, 1 Al at 2.968, 2 Al at 3.023", "bader_charge_e": 2.05}, "neighbours_ang": "2 Ru at 2.580, 1 Ru at 2.614, 1 Ru at 2.645, 1 Ru at 2.651, 2 Ru at 2.683, 1 Al at 2.900, 2 Al at 2.953, 1 Al at 2.969, 1 Ru at 2.974, 2 Al at 3.018", "move_off_the_site_ang": 0.03, "bader_charge_e": 1.47, "segregation_on_the_coarser_mesh_eV": -0.033}}, {"height_ang": -3.09, "segregation_energy_eV": {"r2SCAN": -0.073}, "r2SCAN": {"without_the_guest": {"neighbours_ang": "1 Ru at 2.551, 2 Ru at 2.568, 1 Ru at 2.580, 1 Ru at 2.589, 1 Ru at 2.643, 2 Ru at 2.648, 1 Al at 2.940, 1 Al at 2.945, 2 Al at 2.952, 2 Al at 3.023", "bader_charge_e": 2.1}, "neighbours_ang": "1 Ru at 2.617, 2 Ru at 2.632, 2 Ru at 2.648, 2 Ru at 2.716, 1 Ru at 2.728, 1 Al at 2.942, 2 Al at 2.957, 1 Al at 2.963, 2 Al at 3.017", "move_off_the_site_ang": 0.01, "bader_charge_e": 1.51, "segregation_on_the_coarser_mesh_eV": -0.107}}, {"height_ang": -10.35, "segregation_energy_eV": {"r2SCAN": 0.006}, "r2SCAN": {"without_the_guest": {"neighbours_ang": "8 Ru at 2.583, 3 Al at 2.982, 3 Al at 2.985", "bader_charge_e": 2.12}, "neighbours_ang": "2 Ru at 2.649, 4 Ru at 2.656, 2 Ru at 2.664, 4 Al at 2.978, 2 Al at 2.984", "move_off_the_site_ang": 0.0, "bader_charge_e": 1.51, "segregation_on_the_coarser_mesh_eV": -0.002}}, {"height_ang": -11.57, "role": "the reference", "stands_at_eV": 0.0, "r2SCAN": {"without_the_guest": {"neighbours_ang": "8 Ru at 2.583, 5 Al at 2.982, 1 Al at 2.985", "bader_charge_e": 2.12}, "neighbours_ang": "2 Ru at 2.649, 4 Ru at 2.657, 2 Ru at 2.663, 4 Al at 2.978, 2 Al at 2.983", "move_off_the_site_ang": 0.0, "bader_charge_e": 1.51}}], "relaxation_volume_at_the_reference_from_the_cell's_pressure_r2SCAN_ang3": 6.3, "clean_fault_r2SCAN": {"energy_mJ_per_m2": 942, "expansion_along_the_normal_ang": 0.1, "volume_for_each_site_ang3": 13.33}, "perfect_crystal_r2SCAN": {"space_group": "Pm-3m (221)", "unstrained_cell_to_which_the_indices_refer": {"a_ang": 2.983, "b_ang": 2.983, "c_ang": 2.983, "alpha": 90.0, "beta": 90.0, "gamma": 90.0}, "bulk_modulus_at_fixed_shape_and_sites_GPa": 220}, "structures_r2SCAN": {"about": "The atoms are those nearest the guest, in Å from it, with z along the fault's normal.", "cell_ang": [[8.438, 0.0, 0.0], [0.0, 10.334, 0.0], [0.0, -1.344, 24.459]], "at_a_height_of_-0.69_ang": ["Sc 0.000 0.000 0.000", "Ru 2.151 -0.890 -1.101", "Ru -2.151 -0.890 -1.101", "Ru 0.000 -2.588 0.049", "Ru 0.000 0.945 -2.413", "Ru 0.000 2.678 0.088", "Al 2.153 0.595 1.535", "Al -2.153 0.595 1.535", "Al 0.000 -1.113 2.710", "Ru 0.000 1.498 2.521", "Al 0.000 -1.649 -2.459", "Al 2.108 1.729 -1.240", "Al -2.108 1.729 -1.240", "Ru 2.101 -1.995 1.339", "Ru -2.101 -1.995 1.339", "Ru 2.113 3.143 1.375", "Ru -2.113 3.143 1.375", "Al 2.118 0.077 -3.615", "Al -2.118 0.077 -3.615", "Al 4.219 0.053 -0.023", "Al 2.120 -3.453 -1.261", "Al -2.120 -3.453 -1.261", "Al 0.000 3.530 -2.430", "Ru 2.113 -0.311 3.829", "Ru -2.113 -0.311 3.829", "Ru 0.000 -3.682 2.480"], "at_the_reference": ["Sc 0.000 0.000 0.000", "Ru 0.000 2.649 0.004", "Ru 0.000 -2.649 -0.001", "Ru -2.164 -0.887 -1.259", "Ru 2.164 -0.887 -1.259", "Ru -2.165 0.890 1.258", "Ru 2.165 0.890 1.258", "Ru 0.000 -0.882 2.513", "Ru 0.000 0.885 -2.512", "Al -2.106 -1.715 1.217", "Al 2.106 -1.715 1.217", "Al -2.107 1.718 -1.219", "Al 2.107 1.718 -1.219", "Al 0.000 -1.719 -2.437", "Al 0.000 1.720 2.439", "Al 4.219 -0.001 -0.001", "Al 0.000 3.458 -2.447", "Al 0.000 -3.456 2.450", "Al -2.120 -3.460 -1.225", "Al 2.120 -3.460 -1.225", "Al -2.120 3.463 1.222", "Al 2.120 3.463 1.222", "Al -2.121 0.008 3.675", "Al 2.121 0.008 3.675", "Al -2.120 0.000 -3.679", "Al 2.120 0.000 -3.679"]}, "run_times": ["r²SCAN relaxation of the perfect crystal, in the DFT code (2 atoms): 15 s on 8 vCPUs (AMD EPYC).", "a search of a boundary's structures on the learned potential PET-MAD (40 atoms): 31 s on 16 vCPUs (Intel Xeon).", "r²SCAN relaxation of a fault, with single points of it and of the perfect crystal, in the DFT code (40 atoms): 887 s on 16 vCPUs (AMD EPYC).", "a search of a guest's sites and forms on the learned potential PET-MAD (160 atoms): 56 s on 16 vCPUs (Intel Xeon).", "r²SCAN runs of the wide cell without a guest, in the DFT code, 2 runs (160 atoms): 278 to 311 s each on 16 vCPUs (AMD EPYC, Intel Xeon 6975P-C).", "r²SCAN relaxation and single point of a guest at one site, in the DFT code, 5 runs (160 atoms): 1,279 to 2,734 s each on 16 vCPUs (AMD EPYC, AMD EPYC 9755, Intel Xeon).", "PBEsol search for the perfect crystal's volume, in the DFT code (2 atoms): 6 s on 8 vCPUs (AMD EPYC).", "PBEsol single points on r²SCAN's structures, in the DFT code, 3 runs (160 atoms): 639 to 954 s each on 16 vCPUs (AMD EPYC 9755, Intel Xeon 6975P-C, Intel Xeon Platinum 8488C).", "RPBE search for the perfect crystal's volume, in the DFT code (2 atoms): 9 s on 8 vCPUs (AMD EPYC).", "RPBE single points on r²SCAN's structures, in the DFT code, 3 runs (160 atoms): 903 to 1,001 s each on 16 vCPUs (AMD EPYC 9755)."]}